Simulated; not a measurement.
{"formula": "K3SnF9", "space_group": "C2/c", "property": "Bader charges", "method": {"name": "r²SCAN, with Bader's analysis of the density", "program": "our DFT code", "known_error": "In our tests on over 100 crystals, our DFT code's and VASP's mean charges of an element differed by 0.01 e in the median, and by about 0.3 e at most, in perchlorates, where our DFT code's match a calculation with all the electrons."}, "notes": ["Sites are numbered by element in the order of the structure's list, and are given only where an element's atoms differ by 0.05 e or more.", "A Bader charge is not an oxidation state: in a salt it's usually smaller, and in an alloy it also counts how the atoms share the space.", "Our own script averages the atoms' charges, and gives any maximum of the density on a bond between two like atoms of a non-metal or metalloid to those atoms.", "The values leave out spin–orbit coupling.", "The remaining notes are on the crystal's structure and ground state.", "DFT overbinds the F₃⁻ ion. In our test of the free ion, F⁻ and F₂ bind by 1.03 eV in CCSD(T), but by 1.76 in r²SCAN and 1.24 in HSE06. So a crystal that holds it can seem more stable than it is, by about that difference for each ion. In our tests on three salts of Br₃⁻ and I₃⁻, which are measured from the solid halogens, r²SCAN and HSE06 differed by under 0.1 eV, against 0.6 to 0.7 for those of F₃⁻.", "The gap of a halide in r²SCAN is typically 25 to 35% too narrow, by our tests."], "structure": {"cell": {"a": 8.882, "b": 14.017, "c": 6.947, "beta": 93.3}, "sites": [["K", "4e", 0, 0.158, 0.25], ["K", "8f", 0.2179, 0.3931, 0.2053], ["Sn", "4e", 0, 0.6772, 0.25], ["F", "4a", 0, 0, 0], ["F", "4e", 0, 0.5371, 0.25], ["F", "4e", 0, 0.8182, 0.25], ["F", "8f", 0.0415, 0.3196, 0.4717], ["F", "8f", 0.1758, 0.0433, 0.4603], ["F", "8f", 0.2171, 0.3175, 0.8302]], "relaxed_in": "r²SCAN", "starting_structure": "a guess, made by putting other elements into another crystal's structure, and relaxing or resizing it with learned potentials"}, "values": {"mean_charges_e": {"K": 0.91, "Sn": 2.83, "F": -0.62}, "charges_of_unlike_sites_e": {"F1": -0.1, "F2": -0.76, "F3": -0.77, "F4": -0.78, "F5": -0.41, "F6": -0.78}, "mean_basin_volumes_Å3": {"K": 19.3, "Sn": 9.3, "F": 16.3}}, "ground_state": {"method": "r²SCAN", "program": "our DFT code", "energy_above_hull_meV_per_atom": 0, "magnetic_order": "none"}, "run_times": {"this_property": ["Our DFT code, r²SCAN single point with Bader charges (26 atoms, 90 k-points): 28 s on 16 vCPUs (Intel Xeon)."]}}